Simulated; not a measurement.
{"material": "P6₃/m AcBr₃(10-11) on R-3m KLuS₂(10-14)", "family": "junctions of semiconductors and insulators", "design": {"substrate": "KLuS2", "film": "AcBr3", "fit": 1}, "method": "One abrupt interface between two stoichiometric slabs in vacuum, at 0 K, with the film strained to the substrate. Indices are on the axes of each space group's standard setting. Each crystal was relaxed beforehand in r²SCAN+rVV10 in VASP. The learned potential PET-MAD ranked its faces and endings, and with D3 chose the arrangement, and but for magnetic metals and some other magnets set the film's thinning and inner displacements and each slab's far face, which DFT holds as they are. r²SCAN+rVV10 in our DFT code (PAW, 480 eV, dipole correction) relaxed up to 6 Å on each side of the interface, and the same atoms of each slab alone, for up to three pairs of endings. The values are those of the pair with the highest work of separation less the cost of its two cuts, which is the potential's less what the bare slabs gain in DFT. Band edges are those of the unstrained bulk crystals in HSE06, plus any spin–orbit shift from r²SCAN in VASP, lined up by the atoms' potentials in each slab's middle, and followed to the interface along any field there.", "check_against_measurements": {"summary": "The valence offsets were compared with published measurements on 103 pairs, whatever face was measured, and the conduction offsets on 40, many of them derived from measured gaps. They were 0.91 and 0.93 eV off (root mean square). Half of the valence offsets were within 0.38 eV, but 19 missed by over 1 eV, and the worst by 3.9 eV. Sorted afterwards, those with a face that is said to be made neutral by a partly filled plane, or with a warning of a field, did no better than predicting no change, and those with a gap of over 6 eV were about 1.2 eV off. The work and the dipole are unchecked. About a fifth of the library was added after this comparison: most of its magnets, ordered alloys and semimetals, every crystal of over 24 atoms, and those with Pr, Nd or a noble gas.", "properties": {"valence offset": {"bar": "missed, with a mean error in a change of 0.92 eV, against a bar of 0.35 and 1.76 for predicting no change", "least_change_taken_as_resolved": "0.95 eV"}, "conduction offset": {"bar": "missed, with a mean error in a change of 0.70 eV, against a bar of 0.35 and 1.42 for predicting no change", "least_change_taken_as_resolved": "0.95 eV"}}}, "known_limit": "Where our DFT code holds a lanthanide's 4f shell in the core, it uses pslibrary's PAW files with an added f projector. That projector was set by agreement with VASP, so a repeat in VASP isn't wholly independent.", "warnings": ["The 4f electrons of Lu are held in the core, as for a trivalent atom, by pslibrary's PAW files with an added f projector that was set by agreement with VASP.", "Nothing tests how far the two crystals would react in time, or whether this interface could be grown. Other faces, endings or oxygen contents can give very different values."], "substrate": {"formula": "KLuS2", "space_group": "R-3m", "lattice_lengths_A": [3.928, 3.928, 21.756], "face": "(10-14)", "cells_in_the_ending": 1, "outer_planes_before_relaxing": "KLuS, S at 0.4 Å, KLuS at 3.0 Å", "on_the_relaxed_bare_face": "each element's outermost atom lies at a depth of 0.0 Å for K, 0.0 Å for S and 0.4 Å for Lu", "hse06_gap_eV": 3.28, "r2scan_rvv10_gap_without_spin_orbit_coupling_eV": 2.74, "spin_orbit_coupling_included": true, "bare_ionisation_energy_eV": 5.31, "bare_electron_affinity_eV": 2.03}, "film": {"formula": "AcBr3", "space_group": "P6_3/m", "lattice_lengths_A": [8.083, 8.083, 4.706], "face": "(10-11)", "cells_in_the_ending": 1, "outer_planes_before_relaxing": "Br, Br at 0.5 Å, AcBr at 1.4 Å, AcBr at 2.2 Å", "on_the_relaxed_bare_face": "each element's outermost atom lies at a depth of 0.0 Å for Br and 1.6 Å for Ac", "note": "The lattice lengths are the unstrained crystal's, and the bare levels the strained film's.", "hse06_gap_eV": 4.93, "r2scan_rvv10_gap_without_spin_orbit_coupling_eV": 4.54, "spin_orbit_coupling_included": true, "bare_ionisation_energy_eV": 7.72, "bare_electron_affinity_eV": 2.79}, "fit": "1 cell of AcBr₃(10-11) on 2 of KLuS₂(10-14), with [1-210] along [1-210], in 67.2 Å² and 96 atoms; the film is strained by +1.4% and −2.8% in the plane and +0.4% along its normal", "values": {"valence_offset_eV": -1.69, "conduction_offset_eV": -0.04, "work_of_separation_J_per_m2": 0.44, "shortest_distance_across_A": 2.86, "interface_dipole_eV": 0.72, "alignment": "between types I and II, as the two conduction edges are nearly level"}, "standard_errors": {}, "definitions": {"valence_offset_eV": "The film's valence edge less the substrate's.", "conduction_offset_eV": "The film's conduction edge less the substrate's.", "work_of_separation_J_per_m2": "The energy to part the interface into two relaxed slabs, with the film still strained.", "shortest_distance_across_A": "The shortest distance between an atom of the substrate and one of the film.", "interface_dipole_eV": "How far joining raises the film's levels against the substrate's, from where a common vacuum level puts them."}, "search": ["the learned potential PET-MAD, with D3's dispersion, relaxed 32 placings, and has a work of separation of 0.54 J/m² for this one", "KLuS₂ ends, before relaxing and in one cell of its face, in KLuS, S at 0.4 Å, KLuS at 3.0 Å", "AcBr₃ ends, before relaxing and in one cell of its face, in Br, Br at 0.5 Å, AcBr at 1.4 Å, AcBr at 2.2 Å"], "other_endings": [], "bonding": "shortest distance across 2.86 Å (Br–Lu, the film's atom first); contacts within 1.17 times their covalent radii and 0.7 Å of both atoms' shortest: Br–Lu 3.0 per nm² at 2.86–3.26 Å, Ac–S 1.5 per nm² at 3.06 Å, Br–K 3.0 per nm² at 3.14–3.48 Å", "structure": {"cell_A": [[-7.856, 0.0, 0.0], [-3.928, -8.554, 0.0], [0.0, 0.0, 53.76]], "symbols": "S K Lu S S K Lu S S K Lu S S K Lu S S K Lu S S K Lu S S K Lu S S K Lu S S K Lu S S K Lu S S K Lu S S K Lu S S K Lu S S K Lu S Br Br Br Ac Ac Br Br Br Br Br Br Ac Ac Br Br Br Br Br Br Ac Ac Br Br Br Br Br Br Ac Ac Br Br Br Br Br Br Ac Ac Br Br Br", "substrate_atoms": 56, "positions_from_the_learned_potential_A": [[-5.89, -8.4, 7.38], [-3.92, -2.34, 7.38], [-3.93, -6.71, 7.8], [-5.89, -4.82, 7.76], [-3.93, -6.6, 10.38], [-5.89, -0.51, 10.44], [-5.89, -4.72, 10.45], [-3.93, -2.91, 10.63], [-5.89, -4.77, 13.16], [-3.93, -7.22, 13.35], [-3.93, -2.94, 13.35], [-5.89, -1.11, 13.54], [-3.93, -2.97, 16.04], [-5.89, -5.41, 16.23], [-5.89, -1.13, 16.23], [-3.93, -7.86, 16.43], [-5.89, -1.16, 18.93], [-3.93, -3.61, 19.12], [-3.93, -7.88, 19.12], [-5.89, -6.05, 19.31], [-3.93, -7.93, 21.82], [-5.88, -1.78, 21.97], [-5.91, -6.1, 22.0], [-3.91, -4.25, 22.12], [-5.94, -6.09, 24.63], [-7.84, -8.5, 25.21], [-7.81, -4.2, 24.78], [-5.84, -2.44, 24.93], [-9.82, -8.4, 7.38], [-7.85, -2.34, 7.38], [-7.86, -6.71, 7.8], [-9.82, -4.82, 7.76], [-7.85, -6.6, 10.38], [-1.96, -0.51, 10.44], [-9.82, -4.72, 10.45], [-7.86, -2.91, 10.63], [-9.82, -4.77, 13.16], [-7.86, -7.22, 13.35], [-7.86, -2.94, 13.35], [-1.96, -1.11, 13.54], [-7.86, -2.97, 16.04], [-9.82, -5.41, 16.23], [-1.96, -1.13, 16.23], [-7.86, -7.86, 16.43], [-1.96, -1.16, 18.93], [-7.86, -3.61, 19.12], [-7.86, -7.88, 19.12], [-9.82, -6.05, 19.31], [-7.85, -7.93, 21.82], [-1.98, -1.77, 22.13], [-9.81, -6.1, 22.02], [-7.87, -4.21, 22.14], [-9.76, -6.07, 24.66], [-11.7, -8.48, 25.02], [-3.98, -4.27, 24.74], [-2.02, -2.59, 25.43], [-8.42, -6.78, 46.38], [-6.71, -2.94, 46.23], [-5.26, -8.22, 45.47], [-6.27, -0.15, 44.74], [-6.33, -5.44, 44.3], [-3.13, -5.61, 44.08], [-4.86, -2.54, 43.23], [-8.04, -7.57, 42.71], [-8.34, -3.67, 42.59], [-7.65, -0.09, 41.95], [-5.49, -5.56, 41.2], [-10.17, -5.88, 41.01], [-6.26, -2.55, 40.39], [-3.09, -2.86, 40.17], [-8.85, -8.35, 39.38], [-8.06, -4.78, 38.91], [-0.51, -0.98, 38.56], [-3.65, -5.97, 38.09], [-5.48, -2.9, 37.31], [-2.32, -3.22, 37.09], [-10.18, -8.44, 36.47], [-3.09, -0.2, 36.25], [-8.85, -5.68, 35.46], [-8.06, -2.12, 34.99], [-4.44, -6.87, 34.64], [-3.65, -3.31, 34.17], [-5.48, -0.24, 33.39], [-2.32, -0.56, 33.17], [-10.19, -5.73, 32.56], [-7.03, -6.04, 32.51], [-8.78, -2.99, 31.44], [-4.15, -7.93, 31.07], [-4.44, -4.02, 30.78], [-3.7, -0.59, 30.3], [-9.39, -6.1, 29.53], [-6.29, -6.21, 29.52], [-2.28, -2.94, 28.53], [-7.29, -3.77, 27.8], [-5.48, -8.52, 27.67], [-4.08, -5.16, 27.43]], "relaxed_positions_A": [[-5.89, -8.4, 7.38], [-3.92, -2.34, 7.38], [-3.93, -6.71, 7.8], [-5.89, -4.82, 7.76], [-3.93, -6.6, 10.38], [-5.89, -0.51, 10.44], [-5.89, -4.72, 10.45], [-3.93, -2.91, 10.63], [-5.89, -4.77, 13.16], [-3.93, -7.22, 13.35], [-3.93, -2.94, 13.35], [-5.89, -1.11, 13.54], [-3.93, -2.97, 16.04], [-5.89, -5.41, 16.23], [-5.89, -1.13, 16.23], [-3.93, -7.86, 16.43], [-5.89, -1.16, 18.93], [-3.93, -3.61, 19.12], [-3.93, -7.88, 19.12], [-5.89, -6.05, 19.31], [-3.94, -7.92, 21.83], [-5.88, -1.79, 21.97], [-5.9, -6.1, 21.98], [-3.91, -4.26, 22.13], [-5.95, -6.1, 24.64], [-7.84, -8.52, 25.12], [-7.8, -4.23, 24.76], [-5.85, -2.47, 24.95], [-9.82, -8.4, 7.38], [-7.85, -2.34, 7.38], [-7.86, -6.71, 7.8], [-9.82, -4.82, 7.76], [-7.85, -6.6, 10.38], [-1.96, -0.51, 10.44], [-9.82, -4.72, 10.45], [-7.86, -2.91, 10.63], [-9.82, -4.77, 13.16], [-7.86, -7.22, 13.35], [-7.86, -2.94, 13.35], [-1.96, -1.11, 13.54], [-7.86, -2.97, 16.04], [-9.82, -5.41, 16.23], [-1.96, -1.13, 16.23], [-7.86, -7.86, 16.43], [-1.96, -1.16, 18.93], [-7.86, -3.61, 19.12], [-7.86, -7.88, 19.12], [-9.82, -6.05, 19.31], [-7.85, -7.92, 21.82], [-1.98, -1.77, 22.1], [-9.81, -6.11, 22.01], [-7.88, -4.22, 22.16], [-9.76, -6.07, 24.66], [-11.7, -8.5, 25.02], [-3.99, -4.3, 24.74], [-2.02, -2.64, 25.51], [-8.41, -6.69, 46.48], [-6.7, -2.86, 46.33], [-5.25, -8.13, 45.57], [-6.26, -0.06, 44.84], [-6.31, -5.35, 44.4], [-3.12, -5.52, 44.19], [-4.85, -2.45, 43.33], [-8.03, -7.48, 42.82], [-8.33, -3.58, 42.69], [-7.64, -0.0, 42.05], [-5.47, -5.47, 41.3], [-10.16, -5.79, 41.12], [-6.25, -2.46, 40.5], [-3.08, -2.77, 40.28], [-8.84, -8.26, 39.49], [-8.05, -4.69, 39.02], [-0.5, -0.89, 38.67], [-3.64, -5.88, 38.2], [-5.47, -2.81, 37.42], [-2.31, -3.13, 37.2], [-10.17, -8.35, 36.58], [-3.08, -0.11, 36.35], [-8.84, -5.6, 35.57], [-8.05, -2.03, 35.1], [-4.43, -6.78, 34.75], [-3.64, -3.22, 34.27], [-5.47, -0.15, 33.5], [-2.31, -0.47, 33.28], [-10.19, -5.64, 32.65], [-7.06, -6.0, 32.54], [-8.85, -2.89, 31.56], [-4.15, -7.83, 31.19], [-4.45, -4.04, 30.84], [-3.66, -0.56, 30.39], [-9.36, -6.02, 29.61], [-6.28, -6.2, 29.53], [-2.28, -2.91, 28.55], [-7.28, -3.69, 27.93], [-5.5, -8.5, 27.69], [-4.08, -5.13, 27.47]], "largest_force_eV_per_A": 0.014}, "run_times": ["structure search with the learned potential PET-MAD and D3 (96 atoms): 119 s on 16 vCPUs (AMD EPYC).", "r²SCAN+rVV10 potentials and edges of a bulk crystal in our DFT code, 2 runs (4 to 8 atoms): 3 to 7 s each on 16 vCPUs (AMD EPYC, Intel Xeon).", "HSE06 band edges of a bulk crystal in our DFT code, 2 runs (4 to 8 atoms): 24 to 58 s each on 16 vCPUs (AMD EPYC).", "r²SCAN+rVV10 relaxation of a slab in our DFT code, 3 runs (40 to 96 atoms): 149 to 1,077 s each on 16 vCPUs (AMD EPYC, Intel Xeon).", "r²SCAN+rVV10 single point of a slab in our DFT code (96 atoms): 230 s on 60 vCPUs (AMD EPYC).", "r²SCAN+rVV10 single point of a slab in our DFT code, 2 runs (40 to 56 atoms): 125 s each on 16 vCPUs (AMD EPYC).", "r²SCAN+rVV10 single point of a slab in our DFT code, with no result as it stopped with an error, 2 runs: 3 to 4 s each on 16 vCPUs (AMD EPYC, Intel Xeon)."]}